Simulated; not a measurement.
{"property": "segregation of a dopant, solute or vacancy to a planar fault", "host": "Si", "host_structure": "diamond-cubic", "fault": "coherent twin boundary on (1 1 1)", "guest": "As on a site of Si, at a charge of +1", "series": ["Guests on sites of Si at the coherent twin boundary on (1 1 1) in diamond-cubic Si"], "definition": "A segregation energy is that of the cell with the guest at a site, less that with it at the reference, 8.2 Å from the fault's middle. A negative one means that the fault binds the guest. The cell has a uniform background of opposite charge, and no free carriers. The record is for this charge alone, which needn't be the stable one.", "method": "r²SCAN in VASP 6.6.1, with plane waves and PAW, in a fixed periodic cell of 288 sites, in which the faults lie 19 Å apart and the guest 13.3 Å from its images. The learned potential PET-MAD, which knows no charge, relaxed 24 starts, with the guest or its neighbours pushed off each site. r²SCAN relaxed every atom, from each ideal site, shaken and without symmetry. It took the PAW files Si and As, and our own optimiser moved the atoms. Any Bader charges are critic2's, on VASP's grid, and any moments are within the PAW spheres. The plane waves had a cutoff of 350 eV, with Gaussian smearing of 0.01 eV, and energies are taken to zero width. The k-mesh was 2×2×1, shifted off Γ. Each final structure was run with and without spin, unless it had closed shells and a gap of over 0.4 eV, and the lower state kept. HSE06 and PBEsol repeated the main sites as single points on r²SCAN's structures, at 350 and 350 eV. The structures were scaled by 0.999 for PBEsol, which brings the pure host to that functional's own volume. HSE06 began from r²SCAN's spin, at the one k-point (¼, ¼, ¼) and with a coarser grid for the orbitals, and its energies add r²SCAN's change from those to its own mesh and grid. There is no spin–orbit coupling, and no vibration or temperature. Neighbours are listed out to 2.87 Å, or to 1.22 times the nearest one's distance if that is more. The clean fault's and the perfect crystal's values are from smaller cells, with their own meshes and cutoffs. VASP's warning BRMIX is harmless where it comes from starting a charged cell with neutral atoms' densities.", "known_errors": "No segregation energy has been checked against a measurement. Wider or longer cells moved ten guests' energies by 0.003 eV (3%) on average, and at most by 0.019. A search with about three times the starts, and harder shakes, changed one of 32 cases drawn at random by over 0.01 eV: an interstitial H, by 0.08. None of those guests had a lone pair. Any checks and tests that are quoted were made in another program, our DFT code, on like cells. On 33 cases in semiconductors, the two programs' segregation energies differed on average by 0.005 eV (2%) in r²SCAN and 0.004 (2%) in HSE06, and at most by 0.04 of 1.5 eV.", "segregation_energy_on_the_site_nearest_the_fault's_middle_eV": {"r2SCAN": -0.018, "HSE06": -0.013, "PBEsol": -0.018}, "agreement": "The methods agree on the sign. They span 0.005, or 31% of their mean size.", "sites": [{"height_ang": -1.19, "segregation_energy_eV": {"r2SCAN": -0.018, "HSE06": -0.013, "PBEsol": -0.018}, "r2SCAN": {"without_the_guest": {"stacking": "hexagonal", "neighbours_ang": "3 Si at 2.356, 1 Si at 2.374"}, "neighbours_ang": "3 Si at 2.423, 1 Si at 2.441", "move_off_the_site_ang": 0.0, "bader_charge_e": -1.1, "gap_on_a_mesh_that_misses_the_band_edges_eV": 0.78}}, {"height_ang": -1.97, "segregation_energy_eV": {"r2SCAN": 0.012, "HSE06": 0.013, "PBEsol": 0.013}, "r2SCAN": {"without_the_guest": {"stacking": "cubic", "neighbours_ang": "4 Si at 2.356"}, "neighbours_ang": "4 Si at 2.420", "move_off_the_site_ang": 0.01, "bader_charge_e": -1.1, "gap_on_a_mesh_that_misses_the_band_edges_eV": 0.74}}, {"height_ang": -4.33, "segregation_energy_eV": {"r2SCAN": 0.007}, "r2SCAN": {"without_the_guest": {"stacking": "cubic", "neighbours_ang": "4 Si at 2.355"}, "neighbours_ang": "4 Si at 2.421", "move_off_the_site_ang": 0.0, "bader_charge_e": -1.1, "gap_on_a_mesh_that_misses_the_band_edges_eV": 0.8}}, {"height_ang": -5.11, "segregation_energy_eV": {"r2SCAN": -0.003}, "r2SCAN": {"without_the_guest": {"stacking": "cubic", "neighbours_ang": "4 Si at 2.355"}, "neighbours_ang": "4 Si at 2.423", "move_off_the_site_ang": 0.0, "bader_charge_e": -1.1, "gap_on_a_mesh_that_misses_the_band_edges_eV": 0.8}}, {"height_ang": -7.47, "segregation_energy_eV": {"r2SCAN": 0.001}, "r2SCAN": {"without_the_guest": {"stacking": "cubic", "neighbours_ang": "4 Si at 2.355"}, "neighbours_ang": "4 Si at 2.422", "move_off_the_site_ang": 0.0, "bader_charge_e": -1.1, "gap_on_a_mesh_that_misses_the_band_edges_eV": 0.81}}, {"height_ang": 8.25, "role": "the reference", "stands_at_eV": 0.0, "r2SCAN": {"without_the_guest": {"stacking": "cubic", "neighbours_ang": "4 Si at 2.355"}, "neighbours_ang": "4 Si at 2.423", "move_off_the_site_ang": 0.0, "bader_charge_e": -1.1, "gap_on_a_mesh_that_misses_the_band_edges_eV": 0.81}}], "clean_fault_r2SCAN": {"energy_mJ_per_m2": 19.0, "expansion_along_the_normal_ang": 0.017, "volume_for_each_site_ang3": 20.14}, "perfect_crystal_r2SCAN": {"space_group": "Fd-3m (227)", "unstrained_cell_to_which_the_indices_refer": {"a_ang": 5.44, "b_ang": 5.44, "c_ang": 5.44, "alpha": 90.0, "beta": 90.0, "gamma": 90.0}, "bulk_modulus_at_fixed_shape_and_sites_GPa": 98, "unstrained_gap_on_its_own_denser_mesh_eV": 0.78}, "structures_r2SCAN": {"about": "The atoms are those nearest the guest, in Å from it, with z along the fault's normal.", "cell_ang": [[11.54, -6.663, 0.0], [0.0, 13.325, 0.0], [0.0, 0.0, 37.723]], "at_a_height_of_-1.19_ang": ["As 0.000 0.000 0.000", "Si 1.978 1.141 -0.810", "Si 0.001 -2.284 -0.810", "Si -1.978 1.142 -0.811", "Si 0.001 0.000 2.441", "Si 1.917 3.349 0.014", "Si -1.942 -3.334 0.013", "Si -3.858 -0.015 0.013", "Si 3.859 -0.014 0.013", "Si 0.001 -2.213 -3.162", "Si 1.943 -3.335 0.014", "Si -1.916 1.107 -3.162", "Si -1.916 3.349 0.014", "Si 1.917 1.107 -3.162", "Si -1.940 1.120 3.166", "Si 1.942 1.121 3.166", "Si 0.000 -2.241 3.166"], "at_the_reference": ["As 0.000 0.000 0.000", "Si 1.978 1.141 -0.810", "Si -0.001 0.001 2.423", "Si -1.977 1.141 -0.810", "Si 0.000 -2.284 -0.810", "Si 1.917 3.348 0.011", "Si 3.859 -0.014 0.011", "Si -1.941 -3.335 0.011", "Si 1.942 -3.335 0.011", "Si -3.859 -0.014 0.011", "Si -1.918 3.349 0.011", "Si 1.918 1.106 -3.164", "Si -1.917 1.106 -3.164", "Si -1.942 -1.119 3.145", "Si 1.941 -1.119 3.145", "Si 0.000 -2.216 -3.163", "Si 0.000 2.243 3.145"]}, "run_times": ["r²SCAN relaxation of the perfect crystal, in VASP (2 atoms): 40 s on 16 vCPUs (AMD EPYC).", "r²SCAN relaxation of a fault, with single points of it and of the perfect crystal, in VASP (24 atoms): 175 s on 32 vCPUs (Intel Xeon).", "a search of a guest's sites and forms on the learned potential PET-MAD (288 atoms): 147 s on 16 vCPUs (AMD EPYC).", "r²SCAN runs of the wide cell without a guest, in VASP, 2 runs (288 atoms): 886 to 2,987 s each on 32 vCPUs (AMD EPYC).", "r²SCAN relaxation and single point of a guest at one site, in VASP, 6 runs (288 atoms): 1,686 to 3,754 s each on 32 vCPUs (AMD EPYC, Intel Xeon).", "HSE06 single points on r²SCAN's structures, in VASP, 3 runs (288 atoms): 2,800 to 3,902 s each on 32 vCPUs (AMD EPYC).", "PBEsol search for the perfect crystal's volume, in VASP (2 atoms): 10 s on 16 vCPUs (Intel Xeon).", "PBEsol single points on r²SCAN's structures, in VASP, 3 runs (288 atoms): 544 to 767 s each on 32 vCPUs (AMD EPYC)."]}